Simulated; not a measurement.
{"reaction": "CrO2Cl2 + SiH2 → CrO2(SiH2Cl)Cl", "what": "Insertion in the gas: SiH2 inserts into the Cr–Cl bond.", "about": "One reaction of two uncharged molecules in the gas. The first is a precursor for atomic layer or chemical vapour deposition, a fragment of one or the product of its earlier exchanges, and the other a co-reactant, etchant, by-product or radical that it may meet. Such reactions run where doses overlap, and are only analogues of those on a surface. The reaction was listed by rule, so the same pair may react faster in another way, and its molecules may never have been made. Each is taken as a monomer, though some, such as BH3 and many of Al's, dimerise. Formulas show which atoms are joined, and no multiple bonds.", "method": {"program": "PySCF 2.15.1, in Gaussian basis sets with density fitting. Elements beyond Kr have scalar-relativistic core potentials, and lighter ones no relativity.", "search": "The learned potential OrbMol-v2 searched each molecule's shapes, conformers and spins. It sought the path from random guesses with the bonds half made, and by drawing the free molecules together, and followed each saddle down on both sides. Isomers of one complex are taken to interconvert freely.", "structures": "The lowest few forms of each molecule and the lowest path's saddles were relaxed in ωB97X-D3(BJ), in def2-TZVP with def2-SVP on C and H. So were that path's intermediates, and the reactants' complex and the deepest one where the potential binds them by over 34 kJ/mol, in one whole spin. That functional also gave the harmonic vibrations (by finite differences), the dipoles, the Mayer bond orders and the Hirshfeld charges, whose free atoms are spherical, spin-restricted Hartree–Fock ones.", "energies": "Single points on those structures in def2-TZVPD, with no counterpoise correction. ωB97M-V is the main method, and each molecule has the spin that is lowest in it. Open shells are unrestricted, and so is a singlet saddle, pair's complex or molecule with a partly filled d shell, where ωB97X-D3(BJ) finds that lower. Those states were tested for stability only in that functional, from which the others start. The d⁰ molecules of Cr, Ru and Os were tested too, unless a doubt says otherwise, but are taken as open shells only where all four functionals prefer that by 8 kJ/mol or more, since exact exchange favours it. Other singlet molecules are restricted and untested. r²SCAN has no exact exchange, and usually puts barriers too low. Spin–orbit coupling is left out, but for the levels of free O, OH and halogen atoms, which are from separate first-order PBE0 runs in our DFT code.", "CCSD(T)": "On restricted Hartree–Fock orbitals with a frozen core, in def2-TZVPP, plus MP2's change on going to def2-QZVPP. It isn't extrapolated to a complete basis. Transition metals' outer s and p shells, and the d shells of Ga to Br and In to I, are correlated in these valence bases with no counterpoise correction, which overbinds their saddles and complexes (by up to 26 kJ/mol, or 39%, in a few tests in MP2).", "thermal_terms": "Ideal gases at 1 bar, of rigid rotors with unscaled harmonic vibrations, each in one conformer. The entropy of modes under about 100 cm⁻¹ is damped by Grimme's formula. All the methods share these terms."}, "known_errors": ["Against measurements on small molecules, ωB97M-V missed three of our five marks. Its reaction enthalpies are off by 7 kJ/mol on average (8%) in 27 cases with no transition metal, which passed, and by 20 (24%) in 14 with one, which missed. Its 16 rates of abstraction are off threefold on average, which passed. Its 12 other rates are off twentyfold, and their changes between like cases by 106%, which missed. The worst are its only two of transition metals: Ti(NMe2)4 with NH3 is ten million times too slow, for no known reason, and Fe(CO)4 with H2, which changes spin, 20,000 times too fast. Its 20 activation energies are off by 7 kJ/mol (42%), which missed. In that order CCSD(T), which lacks that Ti case, is off by 6%, 16%, elevenfold, eightfold and 21%. Four more cases have no calculated rate. Nearly all the rates are of silanes and germanes, and none is of Mo, W, Ru, Rh or Ir, nor of an exchange between centres, a silylation, an addition to an oxo or a transfer of O.", "In 47 random cases with a rate, most of them small, a separate search from other random starts gave one over ten times higher in 1 (2%), by 300,000 times, and over ten times lower in 2.", "DFT refines only the potential's lowest saddle for a stage, unless that fails. "], "molecules": {"CrO2Cl2": {"spin": "singlet", "reacting_bonds": ["Cr–Cl 2.11 Å, order 1.05"], "charges_e": ["Cr +0.70"], "dipole_D": 0.34, "symmetry_number": 2}, "SiH2": {"spin": "singlet", "dipole_D": 0.27, "symmetry_number": 2}, "CrO2(SiH2Cl)Cl": {"spin": "singlet", "reacting_bonds": ["Cr–Si 2.38 Å, order 0.79", "Si–Cl 2.03 Å, order 1.18"], "charges_e": ["Cr +0.59", "Si +0.28"], "dipole_D": 1.57, "symmetry_number": 1}}, "the_parted_bond_in_the_product": "Cr–Cl 3.56 Å, order 0.04", "reaction_enthalpy_at_298_K_kJ_mol": {"ωB97M-V": -290.0, "PW6B95-D3(BJ)": -283.6, "PBE0-D3(BJ)": -287.7, "r²SCAN-D4": -267.3, "CCSD(T)": -282.7, "range": "22.7 kJ/mol, 8% of their mean size", "signs": "agree"}, "of_which_zero_point_kJ_mol": 14.9, "reaction_entropy_at_298_K_J_mol_K": -135.5, "ωB97M-V_reaction_free_energy_at_1_bar_kJ_mol": {"100 °C": -238.7, "200 °C": -223.9, "300 °C": -209.2, "400 °C": -194.5}, "paths": [{"whole_spin": "singlet", "tries": 216, "path": "The lowest found, which DFT didn't confirm whole, so it has no rate. A lower one may exist.", "stages": [{"no_saddle_in_DFT": "The potential has one between the reactants' complex and an intermediate with both the old and the new bonds. DFT converged one from it, but its descents didn't reach those minima.", "electronic_energy_of_the_potentials_saddle_over_the_free_reactants_kJ_mol": {"ωB97M-V": -84.0, "PW6B95-D3(BJ)": -97.5, "PBE0-D3(BJ)": -102.0, "r²SCAN-D4": -96.2, "range": "18.0 kJ/mol, 19% of their mean size", "signs": "agree"}}, {"no_saddle_in_DFT": "The potential has one between an intermediate with both the old and the new bonds and the product. DFT converged one from it, but its descents didn't reach those minima.", "electronic_energy_of_the_potentials_saddle_over_the_free_reactants_kJ_mol": {"ωB97M-V": -244.4, "PW6B95-D3(BJ)": -240.5, "PBE0-D3(BJ)": -236.4, "r²SCAN-D4": -212.1, "range": "32.3 kJ/mol, 14% of their mean size", "signs": "agree"}}], "lowest_complexes_found": [{"what": "an intermediate with both the old and the new bonds", "enthalpy_over_the_free_reactants_at_298_K_kJ_mol": {"ωB97M-V": -91.5, "PW6B95-D3(BJ)": -114.0, "PBE0-D3(BJ)": -112.8, "r²SCAN-D4": -115.6, "range": "24.1 kJ/mol, 22% of their mean size", "signs": "agree"}, "entropy_at_298_K_J_mol_K": -158.7, "parting": ["Cr–Cl 2.34 Å, order 0.62"], "forming": ["Cr–Si 2.61 Å, order 0.55", "Si–Cl 2.22 Å, order 0.74"], "other_bonds_between_the_two": ["Cr–H 2.07 Å, order 0.21", "Cr–H 2.07 Å, order 0.21"], "charge_on_the_first_reactants_atoms_e": -0.05}]}], "doubts": ["Some of these results are doubtful; see the notes after them."], "notes_on_the_results": {"doubts": ["CCSD(T) is unsure for CrO2(SiH2Cl)Cl, whose T1 diagnostic is 0.045.", "In ωB97X-D3(BJ) CrO2(SiH2Cl)Cl has a singlet form at least 212 kJ/mol lower, in which a new O–Si bond has formed, so it may not last."]}, "run_times": ["search over shapes, conformers and spins, with the learned potential OrbMol-v2, 3 runs (3 to 8 atoms): 13 to 38 s each on 4 vCPUs (AMD EPYC, Intel Xeon).", "ωB97X-D3(BJ) relaxations and vibrations, and single points in four functionals, in PySCF, 4 runs (5 to 8 atoms): 191 to 4,152 s each on 8 vCPUs (AMD EPYC, Intel Xeon).", "ωB97X-D3(BJ) relaxations and vibrations, and single points in four functionals, in PySCF (3 atoms): 13 s on 4 vCPUs (AMD EPYC).", "search for a reaction's path, with the learned potential OrbMol-v2, 2 runs (8 atoms): 149 to 358 s each on 16 vCPUs (AMD EPYC).", "ωB97X-D3(BJ) saddle search and vibrations, and single points in four functionals, in PySCF, 2 runs (8 atoms): 2,126 to 2,728 s each on 8 vCPUs (AMD EPYC, Intel Xeon).", "ωB97X-D3(BJ) relaxation of a complex, in PySCF (8 atoms): 319 s on 8 vCPUs (AMD EPYC).", "ωB97X-D3(BJ) relaxation of a complex, its vibrations, and single points in four functionals, in PySCF (8 atoms): 630 s on 8 vCPUs (AMD EPYC).", "CCSD(T) in a triple-zeta basis, and MP2 in that and a quadruple-zeta one, in PySCF (5 atoms): 278 s on 8 vCPUs (AMD EPYC).", "CCSD(T) in a triple-zeta basis, and MP2 in that and a quadruple-zeta one, in PySCF (3 atoms): 7 s on 4 vCPUs (AMD EPYC).", "CCSD(T) in a triple-zeta basis, and MP2 in that and a quadruple-zeta one, in PySCF (8 atoms): 1,005 s on 16 vCPUs (Intel Xeon)."]}